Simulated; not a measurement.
{"formula": "La5Sn3As", "space_group": "P6_3/mcm", "property": "Bader charges", "method": {"name": "r²SCAN, with Bader's analysis of the density", "program": "our DFT code", "known_error": "In our tests on over 100 crystals, our DFT code's and VASP's mean charges of an element differed by 0.01 e in the median, and by about 0.3 e at most, in perchlorates, where our DFT code's match a calculation with all the electrons."}, "notes": ["Sites are numbered by element in the order of the structure's list, and are given only where an element's atoms differ by 0.05 e or more.", "A Bader charge is not an oxidation state: in a salt it's usually smaller, and in an alloy it also counts how the atoms share the space.", "Our own script averages the atoms' charges, and gives any maximum of the density on a bond between two like atoms of a non-metal or metalloid to those atoms.", "Electrons between the atoms, as in an electride, count as an atom's unless the density has a maximum there.", "The values leave out spin–orbit coupling."], "caution": "The crystal's structure or ground state is in some doubt; see the notes after the results.", "values": {"mean_charges_e": {"La": 1.42, "Sn": -1.83, "As": -1.61}, "charges_of_unlike_sites_e": {"La1": 1.32, "La2": 1.49}, "mean_basin_volumes_Å3": {"La": 25.9, "Sn": 45.3, "As": 30.0}}, "structure": {"cell": {"a": 9.617, "c": 7.372}, "sites": [["La", "4d", "1/3", "2/3", 0], ["La", "6g", 0.2432, 0, 0.25], ["Sn", "6g", 0.5988, 0, 0.25], ["As", "2b", 0, 0, 0]], "relaxed_in": "r²SCAN", "starting_structure": "a guess, made by putting other elements into another crystal's structure, and relaxing or resizing it with learned potentials"}, "ground_state": {"method": "r²SCAN", "program": "our DFT code", "energy_above_hull_meV_per_atom": 28, "magnetic_order": "none"}, "notes_on_the_results": {"notes": ["The remaining notes are on the crystal's structure and ground state.", "The ground state's bands, in r²SCAN, touch or overlap only slightly, and that functional can close a real gap."]}, "run_times": {"this_property": ["Our DFT code, r²SCAN single point with Bader charges (18 atoms, 175 k-points): 20 s on 16 vCPUs (AMD EPYC)."]}}